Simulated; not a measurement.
{"property": "wetting of a surface by a metal: the energies of its first pseudomorphic layers", "metal": "Pt", "substrate": "bare MgO(100)", "series": ["Whole layers on bare MgO(100), by the metal", "Whole layers of Pt, by the substrate"], "slab": "The slab was cut from the bulk crystal, with 3 planes, of which the lowest is held. Its back is bare and relaxed. Its cell has 6 atoms.", "method": "Plane-wave PAW DFT, with a dipole correction, a 16×16 k-mesh shifted off Γ and 0.15 eV of Gaussian smearing, from which the energies are extrapolated to none. r²SCAN+rVV10 (cutoff 570 eV) chose the structures. PBEsol (510 eV) and rev-vdW-DF2 (510 eV) relaxed those again wherever they give a value, with no wider search. All are on r²SCAN+rVV10's lattice. In the DFT code each final energy had a search for lower electronic states with collinear spins, which doesn't try every magnetic order. There is no spin–orbit, zero-point or thermal term, and no vibrations were calculated. The free atom is in each method's lowest state, which needn't be the real atom's.", "search": "Each layer has one atom in the face's smallest cell. It was relaxed from several symmetric places on each of the lowest stacks so far. Each method then relaxed the best again from a shifted start with no symmetry, while the other places may be saddles. The face's smallest cell allows nothing with a longer period, such as a slightly denser or looser layer, a dislocation, a ripple, or an alloy or antiferromagnetic order within a layer, any of which could lie lower. The clean face is unreconstructed too, which favours wetting where the real one reconstructs.", "definitions": "A layer's energy is the best stack's with it less the best without it, for each atom, over the unstrained bulk metal. If the first is negative, a whole layer is lower than large islands on this bare surface, so the metal wets it in equilibrium. If it's positive, this pseudomorphic layer alone doesn't wet.", "known_errors": "This method missed our own mark against measurements. In r²SCAN+rVV10 the first layer's sign gave the observed growth in 29 of 35 pairs, and wrongly said 'wets' in 1 and 'does not wet' in 5, while guessing that metals alone are wetted gets 29. Most of the latter misses are cobalt's. Real growth needn't be in equilibrium, and no nitride or carbide was among those pairs. On twelve of their own faces, metals' layers, which should be zero, were within 0.04 eV of it (about 1% of their cohesive energies). The smallest cell can hold a layer that isn't stable. ", "doubts": ["Some of these results are doubtful; see the notes after them."], "layers'_energies_over_the_bulk_metal_eV": {"layer 1": {"r²SCAN+rVV10": 2.09, "PBEsol": 2.26, "rev-vdW-DF2": 2.08}, "layer 2": {"r²SCAN+rVV10": 0.14, "PBEsol": -0.05, "rev-vdW-DF2": -0.03}, "layer 3": {"r²SCAN+rVV10": 0.03, "PBEsol": 0.06, "rev-vdW-DF2": 0.04}}, "agreement_on_the_sign": {"layer 1": "all 3 methods agree", "layer 2": "the methods disagree", "layer 3": "too close to tell, as a value is within 0.04 eV of zero"}, "first_layer's_change_of_the_surface_energy_J_per_m2": {"r²SCAN+rVV10": 3.8, "PBEsol": 4.11, "rev-vdW-DF2": 3.78}, "first_layer's_binding_against_free_atoms_eV": {"r²SCAN+rVV10": 4.02, "PBEsol": 4.15, "rev-vdW-DF2": 3.83}, "free_atom's_unpaired_electrons": {"r²SCAN+rVV10": 2.0, "PBEsol": 2.0, "rev-vdW-DF2": 2.0}, "bulk_metal_cohesive_energy_eV": {"r²SCAN+rVV10": 6.11, "PBEsol": 6.41, "rev-vdW-DF2": 5.9}, "in_r²SCAN+rVV10": {"surface_cell_ang": [[2.966, 0.0], [0.0, 2.966]], "bulk_metal": "fcc, with a = 3.926 Å", "principal_strains_of_the_layers_percent": {"against its own fcc (100)": [6.9, 6.9]}, "clean_slab": {"highest_filled_and_lowest_empty_level_on_the_mesh_from_the_vacuum_eV": [-5.48, -1.31]}, "with 1 layer": {"neighbours_beneath_from_the_first_layer_up": ["1 O at 2.27 Å, and straight above O at a depth of 2.27 Å"], "top_layer's_other_places_over_this_one_eV": {"2 Mg at 2.88 Å and 2 O at 2.92 Å": 0.47, "1 Mg at 2.83 Å, and straight above Mg at a depth of 2.83 Å": 0.59}, "bader_charges_from_the_first_layer_up_e": [-0.19], "Hirshfeld_moments_from_the_first_layer_up_muB": [0.81], "top_layer's_d_band_centre_within_-10_to_8_eV_of_the_Fermi_level_eV": -1.83, "work_function_eV": 5.37, "atoms_ang": ["O 0.000 0.000 2.000", "Mg 1.483 1.483 2.040", "Mg 0.000 0.000 4.105", "O 1.483 1.483 4.130", "Mg 1.483 1.483 6.294", "O 0.000 0.000 6.174", "Pt 0.000 0.000 8.443"]}, "with 2 layers": {"neighbours_beneath_from_the_first_layer_up": ["1 O at 2.31 Å, and straight above O at a depth of 2.31 Å", "4 Pt at 2.72 Å, and straight above Mg at a depth of 3.93 Å"], "bader_charges_from_the_first_layer_up_e": [-0.14, -0.03], "Hirshfeld_moments_from_the_first_layer_up_muB": [0.57, 0.53], "top_layer's_d_band_centre_within_-10_to_8_eV_of_the_Fermi_level_eV": -2.02, "work_function_eV": 5.75, "atoms_ang": ["O 0.000 0.000 2.000", "Mg 1.483 1.483 2.040", "Mg 0.000 0.000 4.109", "O 1.483 1.483 4.130", "Mg 1.483 1.483 6.284", "O 0.000 0.000 6.180", "Pt 0.000 0.000 8.491", "Pt 1.483 1.483 10.216"]}, "with 3 layers": {"neighbours_beneath_from_the_first_layer_up": ["1 O at 2.34 Å, and straight above O at a depth of 2.34 Å", "4 Pt at 2.78 Å, and straight above Mg at a depth of 4.06 Å", "4 Pt at 2.68 Å, and straight above Pt at a depth of 3.49 Å"], "bader_charges_from_the_first_layer_up_e": [-0.21, 0.1, -0.05], "Hirshfeld_moments_from_the_first_layer_up_muB": [0.5, 0.51, 0.55], "top_layer's_d_band_centre_within_-10_to_8_eV_of_the_Fermi_level_eV": -2.14, "work_function_eV": 5.71, "atoms_ang": ["O 0.000 0.000 2.000", "Mg 1.483 1.483 2.040", "Mg 0.000 0.000 4.110", "O 1.483 1.483 4.131", "Mg 1.483 1.483 6.281", "O 0.000 0.000 6.184", "Pt 0.000 0.000 8.521", "Pt 1.483 1.483 10.340", "Pt 2.966 2.966 12.012"]}}, "notes_on_the_results": {"doubts": ["The program questioned the state or energy of the free atom in PBEsol (fractionally_occupied_shell) and the free atom in rev-vdW-DF2 (fractionally_occupied_shell)."]}, "run_times": ["r²SCAN+rVV10 relaxation of a clean slab (6 atoms): 30 s on 16 vCPUs (AMD EPYC).", "r²SCAN+rVV10 relaxation of whole layers, with the search for lower states, in the DFT code, 9 runs (7 to 9 atoms): 76 to 171 s each on 8 vCPUs (AMD EPYC).", "r²SCAN+rVV10 relaxation of whole layers from a shifted start, with no symmetry, in the DFT code, 7 runs (7 to 9 atoms): 86 to 212 s each on 8 vCPUs (AMD EPYC).", "PBEsol relaxation of a clean slab (6 atoms): 5 s on 16 vCPUs (AMD EPYC).", "PBEsol relaxation of whole layers, with the search for lower states, in the DFT code, 3 runs (7 to 9 atoms): 25 to 79 s each on 8 vCPUs (AMD EPYC).", "PBEsol relaxation of whole layers from a shifted start, with no symmetry, in the DFT code, 3 runs (7 to 9 atoms): 37 to 62 s each on 8 vCPUs (AMD EPYC).", "rev-vdW-DF2 relaxation of a clean slab (6 atoms): 7 s on 16 vCPUs (AMD EPYC).", "rev-vdW-DF2 relaxation of whole layers, with the search for lower states, in the DFT code, 3 runs (7 to 9 atoms): 31 to 63 s each on 8 vCPUs (AMD EPYC).", "rev-vdW-DF2 relaxation of whole layers from a shifted start, with no symmetry, in the DFT code, 3 runs (7 to 9 atoms): 50 to 116 s each on 8 vCPUs (AMD EPYC).", "r²SCAN+rVV10 single point of a clean slab, with the search for lower states, in the DFT code (6 atoms): 23 s on 16 vCPUs (AMD EPYC).", "r²SCAN+rVV10 states of a free atom in the DFT code (1 atoms): 323 s on 8 vCPUs (AMD EPYC).", "r²SCAN+rVV10 relaxation of a bulk metal in the DFT code (1 atoms): 10 s on 8 vCPUs (AMD EPYC).", "PBEsol single point of a clean slab, with the search for lower states, in the DFT code (6 atoms): 16 s on 16 vCPUs (AMD EPYC).", "PBEsol states of a free atom in the DFT code (1 atoms): 22 s on 8 vCPUs (AMD EPYC).", "PBEsol relaxation of a bulk metal in the DFT code (1 atoms): 7 s on 8 vCPUs (AMD EPYC).", "rev-vdW-DF2 single point of a clean slab, with the search for lower states, in the DFT code (6 atoms): 17 s on 16 vCPUs (AMD EPYC).", "rev-vdW-DF2 states of a free atom in the DFT code (1 atoms): 52 s on 8 vCPUs (AMD EPYC).", "rev-vdW-DF2 relaxation of a bulk metal in the DFT code (1 atoms): 14 s on 8 vCPUs (AMD EPYC)."]}